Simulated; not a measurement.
{"interface": "coincidence interface of Cu(111) with Si-terminated 3C-SiC(111)", "series": ["Clean interfaces of Cu(111) with liners and caps", "Clean interfaces of conductors with Si-terminated 3C-SiC(111)"], "method": "Plane-wave PAW r²SCAN in our DFT code, at 0 K, with a smooth cutoff centred on 450 eV. The cell is a superlattice of 163 atoms and 72 Å², with no vacuum. The wire, Cu, has its own lattice, and its partner is strained to fit. The atoms and the period were relaxed with 3×3 k-points in the plane and 0.25 eV of Gaussian smearing. The works are from single points with 5×5 k-points and 0.2 eV, extrapolated to no smearing, each with a search for lower electronic states, magnetic ones included. The superlattice's k-points are staggered along z on purpose, for which our DFT code can warn of an asymmetric mesh. A parted cell has 13 Å of vacuum and a dipole correction, and was shaken and relaxed, with the atoms at the superlattice's second interface held. No reconstruction of a bare face was searched for. r²SCAN+rVV10, PBEsol and RPBE are single points on those structures, scaled to their own volumes of Cu.", "search": "The learned potentials PET-MAD-XS and PET-MAD proposed forms of a slab, in two independent searches. They made 64 relaxations and 96 short anneals, over translations of one crystal and over the number of Cu atoms at the interface. DFT's low forms then had 8 anneals of 20 ps on another learned potential. The orientation and the partner's termination were chosen, and not searched. The interface was kept sharp, so mixing and reaction weren't tried. r²SCAN relaxed 10 of the forms. The lowest (on the finer mesh, where several were close), or a more symmetric one within 0.03 eV of it, was closed into the superlattice, whose second interface is as cut. That was relaxed again when shaken, and with the potential's likeliest vacancies and extra Cu atoms. Nothing there was over 0.05 eV lower.", "known_errors": "On the same structures of nine interfaces with small repeats and no magnetic metal, two of them with compound wires, VASP's r²SCAN (with rVV10 for one), on other k-points, gave works of separation within 0.05 J/m², and within 1.4%, of our DFT code's. In 12 interfaces with elemental wires that were drawn at random, and in five on SiO2, further anneals of twice the length, from another seed, found no form over 0.05 eV lower. No conductor's thickness was tested. A real liner is often amorphous, off its formula, oxidised or mixed with the wire, and a small cell has no widely spaced misfit dislocations.", "lab_check": "This sort missed its lab check, of works of adhesion. Differences between pairs were off by 1.35 J/m², or 143% of their measured size. Ours was the weakest of the one to three interfaces that we calculated for a pair. Those are at 0 K, and their bare faces can be far more reactive than real ones, while most measurements were made hot.", "doubts": ["Some of these results are doubtful; see the notes after them."], "works": {"about": "The work of adhesion parts the two materials, and leaves a perfect face of Cu. It's also the work of separation. The last work parts the wire itself, and leaves its 13 nearest atoms in the cell on the partner, in the nearest minimum.", "work_of_adhesion_J_m2": {"r²SCAN": 3.3, "r²SCAN+rVV10": 3.83, "PBEsol": 3.7, "RPBE": 2.64}, "work_of_parting_within_the_wire_J_m2": {"r²SCAN": 2.95, "r²SCAN+rVV10": 3.52, "PBEsol": 3.07, "RPBE": 2.1}, "with_a_thicker_partner": {"about": "The change in r²SCAN's work of adhesion, on the relaxations' mesh, when the partner's middle is repeated and both cells are relaxed again.", "changes": [{"partner_thickness_A": 17.9, "J_m2": 0.04, "percent": 1.2}]}, "weaker_cut_by_the_works_of_separation_and_of_parting": {"within the wire": ["r²SCAN", "r²SCAN+rVV10", "PBEsol", "RPBE"]}}, "r²SCAN": {"surface_cells_of_wire_and_partner": [13, 9], "angle_between_their_shortest_lattice_vectors_deg": 13.9, "wire_strain_percent": 0, "partner_principal_strains_percent": [-1.4, -1.4], "wire_thickness_A": 14.4, "partner_thickness_A": 10.3, "wire_atoms_in_a_full_layer": 13, "wire_atoms_added_at_the_interface": 0, "wires_outer_layers": [{"atoms": 13, "spacing_from_the_partners_first_layer_A": 2.2}], "pairs_across_the_interface": {"Cu-C": {"shortest_A": 2.81}, "Cu-Si": {"shortest_A": 2.33, "within_2.92_A": {"pairs_per_nm2": 26.4, "mean_A": 2.55}}}, "layers": {"the wire's first layer": {"Cu": {"atoms": 13, "bader_charge_e": -0.06, "range_of_heights_A": 0.23}}, "the partner's first layer": {"Si": {"atoms": 9, "bader_charge_e": 2.25, "range_of_heights_A": 0.04}}, "the wire's middle": {"Cu": {"atoms": 13, "bader_charge_e": 0.0}}, "the partner's middle": {"C": {"atoms": 18, "bader_charge_e": -2.9}, "Si": {"atoms": 18, "bader_charge_e": 2.91}}}, "work_functions_of_the_bare_faces_eV": {"wire": 4.85}, "sum_of_the_sizes_of_the_atoms_moments_muB": {"joined": 0.0, "parted between the materials": 8.5, "parted within the wire": 0.0}, "with_more_or_fewer_of_the_wires_atoms": {"about": "These are on the relaxations' mesh, with atoms taken from or given to bulk Cu. The search's slabs have only about 8 Å of the wire, with a free face, and could slide and rebuild. The defects began in the wire's first two layers, and were relaxed with the period and the second interface held, so the two can differ.", "lowest_formation_energy_found_in_the_superlattice_eV": {"vacancy": 1.01, "extra atom": 2.18}, "lowest_slab_found_by_atoms_added_eV": {"-1": 0.9, "0": 0.0, "+1": 2.21}}}, "structure": {"about": "The superlattice's repeat, relaxed in r²SCAN, in Å. The interface is at z = 12.35, with the wire below it, and x is the wire's [-101].", "cell": [[8.849, 2.189, 0.0], [-6.32, 6.568, 0.0], [0.0, 0.0, 24.691]], "atoms": ["Cu -1.279 3.650 0.878", "Cu -2.504 5.855 0.878", "Cu 0.018 5.813 0.878", "Cu -5.044 5.853 0.902", "Cu -0.008 1.451 0.902", "Cu 1.287 8.013 0.902", "Cu 5.049 5.866 0.904", "Cu 1.255 3.616 0.904", "Cu 5.100 1.456 0.904", "Cu 6.320 3.663 0.911", "Cu 2.557 1.457 0.911", "Cu 2.528 5.819 0.911", "Cu 3.801 3.646 0.920", "Cu -1.255 5.106 2.953", "Cu -3.780 5.119 2.963", "Cu -0.004 2.912 2.963", "Cu 0.019 7.286 2.963", "Cu -2.528 2.925 2.965", "Cu -2.507 7.298 2.965", "Cu 1.270 5.094 2.965", "Cu 7.591 2.914 2.969", "Cu 1.273 0.730 2.969", "Cu 2.540 7.294 2.969", "Cu 2.535 2.912 2.975", "Cu 5.070 2.916 2.975", "Cu 3.799 5.109 2.975", "Cu -6.311 6.565 5.022", "Cu -3.775 6.573 5.026", "Cu 1.276 6.555 5.026", "Cu -1.265 2.190 5.026", "Cu 1.270 2.186 5.027", "Cu 6.332 2.183 5.027", "Cu 3.803 6.569 5.027", "Cu 3.808 2.188 5.031", "Cu 2.536 4.369 5.031", "Cu 5.061 4.380 5.031", "Cu -2.521 4.382 5.032", "Cu 0.005 4.371 5.032", "Cu -1.249 6.564 5.032", "Cu 1.277 8.016 7.070", "Cu -5.042 5.843 7.070", "Cu 0.000 1.458 7.070", "Cu 2.548 1.465 7.086", "Cu 2.540 5.822 7.086", "Cu 6.317 3.651 7.086", "Cu 1.273 3.636 7.099", "Cu 5.074 1.462 7.099", "Cu 5.056 5.841 7.099", "Cu -1.266 3.648 7.103", "Cu -2.512 5.844 7.103", "Cu 0.013 5.825 7.103", "Cu 3.801 3.646 7.105", "Cu 2.550 7.286 9.106", "Cu 7.579 2.909 9.106", "Cu 1.275 0.743 9.106", "Cu -0.012 2.906 9.146", "Cu 0.029 7.281 9.146", "Cu -3.781 5.129 9.146", "Cu -2.494 7.313 9.164", "Cu 1.277 5.075 9.164", "Cu -2.547 2.929 9.164", "Cu 2.546 2.912 9.181", "Cu 5.064 2.925 9.181", "Cu 3.794 5.100 9.181", "Cu -1.255 5.106 9.184", "Cu -6.311 6.565 11.114", "Cu 1.336 6.529 11.185", "Cu -1.318 2.150 11.185", "Cu -3.783 6.638 11.185", "Cu 1.218 2.222 11.209", "Cu 6.326 2.121 11.209", "Cu 3.859 6.595 11.209", "Cu -0.014 4.362 11.274", "Cu -1.231 6.553 11.274", "Cu -2.520 4.402 11.274", "Cu 3.791 2.191 11.349", "Cu 2.547 4.383 11.349", "Cu 5.067 4.364 11.349", "Si -1.255 5.106 13.430", "Si -6.311 6.565 13.441", "Si 2.947 0.734 13.447", "Si 1.707 5.842 13.447", "Si 6.750 4.362 13.447", "Si -0.423 8.004 13.449", "Si 0.839 2.936 13.449", "Si -4.181 4.377 13.449", "Si 3.801 3.646 13.468", "C 7.167 2.659 14.101", "C 2.973 7.054 14.101", "C 1.264 1.225 14.101", "C 0.014 6.312 14.109", "C -2.934 5.602 14.109", "C -0.845 3.404 14.109", "C 4.219 1.940 14.111", "C 2.115 4.138 14.111", "C 5.070 4.860 14.111", "Si 1.269 1.218 15.997", "Si 2.965 7.053 15.997", "Si 7.170 2.667 15.997", "Si -2.938 5.596 16.005", "Si -0.838 3.403 16.005", "Si 0.011 6.318 16.005", "Si 2.117 4.135 16.011", "Si 4.220 1.943 16.011", "Si 5.067 4.860 16.011", "C 1.277 7.535 16.625", "C -4.625 6.084 16.625", "C -0.417 1.698 16.625", "C 2.535 2.430 16.632", "C 3.382 5.351 16.632", "C 5.488 3.157 16.632", "C -1.673 6.809 16.636", "C 0.429 4.616 16.636", "C -2.521 3.892 16.636", "Si -0.414 1.700 18.519", "Si -4.625 6.080 18.519", "Si 1.274 7.537 18.519", "Si 2.537 2.428 18.530", "Si 3.379 5.349 18.530", "Si 5.488 3.160 18.530", "Si -2.522 3.892 18.535", "Si 0.429 4.615 18.535", "Si -1.672 6.809 18.535", "C -6.311 6.565 19.142", "C 3.801 3.646 19.145", "C 1.690 5.838 19.151", "C -3.362 7.290 19.151", "C -2.093 2.189 19.151", "C 0.849 2.908 19.154", "C -4.210 4.383 19.154", "C -0.404 8.026 19.154", "C -1.255 5.106 19.169", "Si -6.311 6.565 21.035", "Si -2.102 2.193 21.056", "Si -3.354 7.295 21.056", "Si 1.691 5.828 21.056", "Si 3.801 3.646 21.059", "Si 0.854 2.906 21.062", "Si -4.214 4.379 21.062", "Si 5.916 1.463 21.062", "Si -1.255 5.106 21.078", "C 2.111 4.128 21.624", "C 4.230 1.941 21.624", "C 5.064 4.869 21.624", "C 1.278 1.195 21.674", "C 7.186 2.686 21.674", "C 2.941 7.057 21.674", "C -0.829 3.401 21.689", "C -2.945 5.589 21.689", "C 0.008 6.327 21.689", "Cu -2.566 4.429 23.487", "Cu -0.014 4.308 23.487", "Cu -1.185 6.579 23.487", "Cu -1.250 2.238 23.498", "Cu -3.741 6.535 23.498", "Cu 1.226 6.544 23.498", "Cu -6.311 6.565 23.499", "Cu 3.686 6.581 23.549", "Cu 1.317 2.078 23.549", "Cu 6.401 2.279 23.549", "Cu 5.029 4.463 23.578", "Cu 3.895 2.175 23.578", "Cu 2.481 4.300 23.578"]}, "notes_on_the_results": {"doubts": ["For the parted cell our DFT code warned of changed_order (in r²SCAN, r²SCAN+rVV10, PBEsol and RPBE)."]}, "run_times": ["search for the interface's forms with the learned potentials PET-MAD-XS and PET-MAD, 2 runs (124 atoms): 828 to 866 s each on 16 vCPUs (AMD EPYC).", "r²SCAN relaxation of a bulk crystal, in our DFT code, 2 runs (4 to 8 atoms): 8 to 9 s each on 8 vCPUs (AMD EPYC).", "r²SCAN relaxation, in our DFT code, 5 runs (123 to 124 atoms): 35 to 113 s each on 16 vCPUs (AMD EPYC).", "r²SCAN relaxation, in our DFT code, 2 runs (125 to 163 atoms): 13 to 21 s each on one H100.", "anneals by molecular dynamics, and relaxations with a learned potential, and not DFT, 2 runs (123 to 124 atoms): 381 to 399 s each on one shared H100.", "r²SCAN relaxation, in our DFT code, 14 runs (123 to 164 atoms): 10 to 32 s each on one H200.", "r²SCAN single point, in our DFT code, 6 runs (124 to 163 atoms): 10 to 101 s each on one H200.", "search for the second interface's translation with the learned potential PET-MAD (163 atoms): 53 s on 8 vCPUs (AMD EPYC).", "search for vacancies and extra atoms with the learned potential PET-MAD (163 atoms): 164 s on 16 vCPUs (Intel Xeon).", "r²SCAN+rVV10 relaxation of a bulk crystal, in our DFT code (4 atoms): 9 s on 8 vCPUs (AMD EPYC).", "r²SCAN+rVV10 single point, in our DFT code (163 atoms): 37 s on one H100.", "PBEsol relaxation of a bulk crystal, in our DFT code (4 atoms): 7 s on 8 vCPUs (AMD EPYC).", "PBEsol single point, in our DFT code (163 atoms): 24 s on one H100.", "RPBE relaxation of a bulk crystal, in our DFT code (4 atoms): 9 s on 8 vCPUs (AMD EPYC).", "RPBE single point, in our DFT code, 3 runs (163 atoms): 28 to 73 s each on one H200.", "r²SCAN+rVV10 single point, in our DFT code, 2 runs (163 atoms): 47 to 87 s each on one H200.", "PBEsol single point, in our DFT code, 2 runs (163 atoms): 25 to 88 s each on one H200.", "r²SCAN relaxation, in our DFT code, 4 runs (163 to 217 atoms): 61 to 550 s each on 32 vCPUs (AMD EPYC, Intel Xeon)."]}